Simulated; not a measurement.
{"material": "Fm-3m Cs₂PbCl₆(100) on R-3c Ga₂O₃(01-12)", "family": "junctions of semiconductors and insulators", "design": {"substrate": "Ga2O3 R-3c", "film": "Cs2PbCl6", "fit": 1}, "method": "One abrupt interface between two stoichiometric slabs in vacuum, at 0 K, with the film strained to the substrate. Indices are on the axes of each space group's standard setting. Each crystal was relaxed beforehand in r²SCAN+rVV10 in VASP. The learned potential PET-MAD ranked its faces and endings, and with D3 chose the arrangement, and but for magnetic metals and some other magnets set the film's thinning and inner displacements and each slab's far face, which DFT holds as they are. r²SCAN+rVV10 in our DFT code (PAW, 480 eV, dipole correction) relaxed up to 6 Å on each side of the interface, and the same atoms of each slab alone, for up to three pairs of endings. The values are those of the pair with the highest work of separation less the cost of its two cuts, which is the potential's less what the bare slabs gain in DFT. Band edges are those of the unstrained bulk crystals in HSE06, plus any spin–orbit shift from r²SCAN in VASP, lined up by the atoms' potentials in each slab's middle, and followed to the interface along any field there.", "check_against_measurements": {"summary": "The valence offsets were compared with published measurements on 103 pairs, whatever face was measured, and the conduction offsets on 40, many of them derived from measured gaps. They were 0.91 and 0.93 eV off (root mean square). Half of the valence offsets were within 0.38 eV, but 19 missed by over 1 eV, and the worst by 3.9 eV. Sorted afterwards, those with a face that is said to be made neutral by a partly filled plane, or with a warning of a field, did no better than predicting no change, and those with a gap of over 6 eV were about 1.2 eV off. The work and the dipole are unchecked. About a fifth of the library was added after this comparison: most of its magnets, ordered alloys and semimetals, every crystal of over 24 atoms, and those with Pr, Nd or a noble gas.", "properties": {"valence offset": {"bar": "missed, with a mean error in a change of 0.92 eV, against a bar of 0.35 and 1.76 for predicting no change", "least_change_taken_as_resolved": "0.95 eV"}, "conduction offset": {"bar": "missed, with a mean error in a change of 0.70 eV, against a bar of 0.35 and 1.42 for predicting no change", "least_change_taken_as_resolved": "0.95 eV"}}}, "known_limit": "Our DFT code often warns that a k-mesh, which is shifted off Γ, lacks the crystal's symmetry. For 107 bulk crystals with that warning, the HSE06 gaps were within 0.1 eV of VASP's. Its effect on the slabs is untested.", "warnings": ["Nothing tests how far the two crystals would react in time, or whether this interface could be grown. Other faces, endings or oxygen contents can give very different values."], "caution": "Some of these results are doubtful; see the notes after them.", "substrate": {"formula": "Ga2O3", "space_group": "R-3c", "lattice_lengths_A": [4.985, 4.985, 13.421], "face": "(01-12)", "cells_in_the_ending": 1, "outer_planes_before_relaxing": "O₂, Ga₂ at 0.3 Å, O₂ at 1.1 Å, Ga₂ at 1.9 Å", "on_the_relaxed_bare_face": "each element's outermost atom lies at a depth of 0.0 Å for O and 0.4 Å for Ga", "hse06_gap_eV": 4.63, "r2scan_rvv10_gap_without_spin_orbit_coupling_eV": 3.53, "spin_orbit_coupling_included": true, "bare_ionisation_energy_eV": 8.15, "bare_electron_affinity_eV": 3.52}, "film": {"formula": "Cs2PbCl6", "space_group": "Fm-3m", "lattice_lengths_A": [10.377, 10.377, 10.377], "face": "(100)", "cells_in_the_ending": 1, "outer_planes_before_relaxing": "CsCl, PbCl₄ at 2.6 Å (the cut goes through a plane of Cs₂Cl₂, and leaves it partly filled, with CsCl)", "on_the_relaxed_bare_face": "each element's outermost atom lies at a depth of 0.0 Å for Cl, 0.3 Å for Cs and 2.6 Å for Pb", "note": "The lattice lengths are the unstrained crystal's, and the bare levels the strained film's.", "hse06_gap_eV": 2.42, "r2scan_rvv10_gap_without_spin_orbit_coupling_eV": 1.59, "spin_orbit_coupling_included": true, "bare_ionisation_energy_eV": 6.81, "bare_electron_affinity_eV": 4.39}, "fit": "1 cell of Cs₂PbCl₆(100) on 2 of Ga₂O₃(01-12), with [01-1] along [20-2-1], in 53.0 Å² and 136 atoms; the film is strained by +2.5% and −3.9% in the plane and +1.3% along its normal", "values": {"valence_offset_eV": -0.19, "conduction_offset_eV": -2.4, "work_of_separation_J_per_m2": 0.28, "shortest_distance_across_A": 2.59, "interface_dipole_eV": -1.53, "alignment": "staggered (type II), with the lower conduction edge in Cs₂PbCl₆ and the higher valence edge in Ga₂O₃"}, "standard_errors": {}, "definitions": {"valence_offset_eV": "The film's valence edge less the substrate's.", "conduction_offset_eV": "The film's conduction edge less the substrate's.", "work_of_separation_J_per_m2": "The energy to part the interface into two relaxed slabs, with the film still strained.", "shortest_distance_across_A": "The shortest distance between an atom of the substrate and one of the film.", "interface_dipole_eV": "How far joining raises the film's levels against the substrate's, from where a common vacuum level puts them."}, "search": ["the learned potential PET-MAD, with D3's dispersion, relaxed 32 placings, and has a work of separation of 0.28 J/m² for this one", "Ga₂O₃ ends, before relaxing and in one cell of its face, in O₂, Ga₂ at 0.3 Å, O₂ at 1.1 Å, Ga₂ at 1.9 Å", "Cs₂PbCl₆ ends, before relaxing and in one cell of its face, in CsCl, PbCl₄ at 2.6 Å (the cut goes through a plane of Cs₂Cl₂, and leaves it partly filled, with CsCl)"], "other_endings": [], "bonding": "shortest distance across 2.59 Å (Cl–Ga, the film's atom first); contacts within 1.17 times their covalent radii and 0.7 Å of both atoms' shortest: Cl–Ga 1.9 per nm² at 2.59 Å, Cs–O 3.8 per nm² at 2.96–3.26 Å, Cs–Ga 1.9 per nm² at 3.31 Å", "structure": {"cell_A": [[4.985, 5.32, 0.0], [-4.985, 5.32, 0.0], [0.0, 0.0, 53.76]], "symbols": "O O Ga Ga O O Ga Ga O O O O Ga Ga O O Ga Ga O O O O Ga Ga O O Ga Ga O O O O Ga Ga O O Ga Ga O O O O Ga Ga O O Ga Ga O O O O Ga Ga O O Ga Ga O O O O Ga Ga O O Ga Ga O O O O Ga Ga O O Ga Ga O O O O Ga Ga O O Ga Ga O O O O Ga Ga O O Ga Ga O O Cs Cl Pb Cl Cl Cl Cl Cl Cs Cs Cl Pb Cl Cl Cl Cl Cl Cs Cs Cl Pb Cl Cl Cl Cl Cl Cs Cs Cl Pb Cl Cl Cl Cl Cl Cs", "substrate_atoms": 100, "positions_from_the_learned_potential_A": [[0.73, 3.52, 6.88], [-3.22, 6.18, 6.88], [2.32, 2.64, 7.31], [-4.81, 5.3, 7.31], [-0.96, 6.75, 7.87], [3.45, 4.09, 7.87], [-0.04, 8.25, 8.68], [-2.45, 5.59, 8.68], [1.71, 2.19, 9.11], [0.78, 4.85, 9.11], [-1.72, 5.75, 10.47], [-0.77, 8.41, 10.47], [0.0, 10.3, 10.84], [-2.49, 7.65, 10.84], [1.51, 3.79, 11.6], [0.98, 1.13, 11.6], [2.49, 5.26, 12.36], [-0.0, 7.92, 12.36], [-0.76, 9.82, 12.7], [-1.74, 7.16, 12.7], [0.76, 2.76, 14.12], [-3.25, 5.42, 14.12], [-2.49, 7.32, 14.46], [-0.0, 9.98, 14.46], [-0.98, 6.13, 15.23], [-1.51, 8.79, 15.23], [-0.0, 7.6, 15.99], [2.49, 4.94, 15.99], [-3.25, 6.84, 16.33], [0.76, 4.18, 16.33], [3.25, 5.1, 17.76], [-0.76, 7.76, 17.76], [-0.0, 9.65, 18.09], [-2.49, 6.99, 18.09], [1.51, 3.14, 18.83], [-4.0, 5.8, 18.83], [2.5, 4.6, 19.6], [-0.01, 7.27, 19.6], [-0.75, 9.18, 19.98], [-1.73, 6.51, 19.97], [0.76, 2.07, 21.32], [1.69, 4.75, 21.3], [-2.49, 6.6, 21.77], [0.02, 9.35, 21.77], [-0.99, 5.49, 22.58], [-1.53, 8.13, 22.53], [0.13, 6.96, 23.03], [2.35, 4.29, 23.07], [-3.28, 6.09, 23.56], [0.76, 3.44, 23.52], [0.73, 8.84, 6.88], [1.76, 6.18, 6.88], [2.32, 7.96, 7.31], [0.18, 5.3, 7.31], [-0.96, 1.43, 7.87], [-1.53, 4.09, 7.87], [-0.04, 2.93, 8.68], [2.54, 5.59, 8.68], [1.71, 7.51, 9.11], [-4.2, 4.85, 9.11], [3.26, 5.75, 10.47], [-0.77, 3.09, 10.47], [0.0, 4.99, 10.84], [2.49, 7.65, 10.84], [-3.47, 3.79, 11.6], [0.98, 6.45, 11.6], [-2.49, 5.26, 12.36], [-0.0, 2.6, 12.36], [-0.76, 4.5, 12.7], [3.25, 7.16, 12.7], [0.76, 8.08, 14.12], [1.74, 5.42, 14.12], [2.49, 7.32, 14.46], [-0.0, 4.66, 14.46], [4.01, 6.13, 15.23], [-1.51, 3.47, 15.23], [-0.0, 2.28, 15.99], [-2.49, 4.94, 15.99], [1.74, 6.84, 16.33], [0.76, 9.5, 16.33], [-1.74, 5.1, 17.76], [-0.76, 2.44, 17.76], [-0.0, 4.33, 18.09], [2.49, 6.99, 18.09], [1.51, 8.47, 18.82], [0.98, 5.81, 18.82], [-2.5, 4.6, 19.62], [0.0, 1.95, 19.6], [-0.77, 3.84, 19.98], [3.26, 6.51, 19.97], [0.81, 7.42, 21.29], [-3.23, 4.73, 21.36], [2.55, 6.68, 21.75], [-0.07, 4.0, 21.77], [4.01, 5.48, 22.58], [-1.52, 2.82, 22.6], [0.14, 1.67, 23.15], [-2.62, 4.29, 23.41], [1.73, 6.08, 23.53], [0.72, 8.71, 23.56], [0.72, 1.66, 46.59], [3.23, 4.31, 46.88], [3.25, 4.29, 44.31], [3.2, 6.82, 44.28], [-1.69, 7.07, 44.31], [0.73, 4.22, 44.28], [0.8, 9.68, 44.32], [3.27, 4.28, 41.76], [0.76, 6.95, 41.66], [0.77, 1.63, 41.62], [-1.73, 4.29, 41.54], [-1.73, 4.29, 39.0], [-1.76, 6.84, 39.0], [3.29, 7.05, 39.0], [0.74, 9.57, 39.0], [0.79, 4.32, 39.0], [-1.73, 4.29, 36.45], [0.76, 1.63, 36.37], [0.76, 6.95, 36.37], [3.26, 4.29, 36.29], [3.26, 4.29, 33.74], [3.23, 6.84, 33.74], [-1.7, 7.05, 33.75], [0.74, 4.25, 33.74], [0.79, 9.64, 33.74], [3.26, 4.28, 31.18], [0.75, 6.94, 31.14], [0.77, 1.64, 31.13], [-1.76, 4.31, 31.02], [-1.75, 4.27, 28.48], [-1.83, 6.79, 28.36], [3.35, 7.05, 28.49], [0.71, 9.53, 28.41], [0.77, 4.29, 28.45], [-1.66, 4.08, 25.63], [0.88, 6.88, 26.26]], "relaxed_positions_A": [[0.73, 3.52, 6.88], [-3.22, 6.18, 6.88], [2.32, 2.64, 7.31], [-4.81, 5.3, 7.31], [-0.96, 6.75, 7.87], [3.45, 4.09, 7.87], [-0.04, 8.25, 8.68], [-2.45, 5.59, 8.68], [1.71, 2.19, 9.11], [0.78, 4.85, 9.11], [-1.72, 5.75, 10.47], [-0.77, 8.41, 10.47], [0.0, 10.3, 10.84], [-2.49, 7.65, 10.84], [1.51, 3.79, 11.6], [0.98, 1.13, 11.6], [2.49, 5.26, 12.36], [0.0, 7.92, 12.36], [-0.76, 9.82, 12.7], [-1.74, 7.16, 12.7], [0.76, 2.76, 14.12], [-3.25, 5.42, 14.12], [-2.49, 7.32, 14.46], [0.0, 9.98, 14.46], [-0.98, 6.13, 15.23], [-1.51, 8.79, 15.23], [0.0, 7.6, 15.99], [2.49, 4.94, 15.99], [-3.25, 6.84, 16.33], [0.76, 4.18, 16.33], [3.25, 5.1, 17.76], [-0.76, 7.76, 17.76], [0.0, 9.65, 18.09], [-2.49, 6.99, 18.09], [1.51, 3.14, 18.83], [-4.0, 5.8, 18.84], [2.5, 4.61, 19.6], [-0.01, 7.27, 19.59], [-0.75, 9.18, 19.98], [-1.73, 6.51, 19.98], [0.76, 2.07, 21.33], [1.7, 4.75, 21.31], [-2.49, 6.62, 21.76], [0.01, 9.35, 21.76], [-0.98, 5.49, 22.57], [-1.52, 8.13, 22.53], [0.13, 6.96, 23.02], [2.35, 4.3, 23.08], [-3.27, 6.09, 23.56], [0.77, 3.44, 23.53], [0.73, 8.84, 6.88], [1.76, 6.18, 6.88], [2.32, 7.96, 7.31], [0.18, 5.3, 7.31], [-0.96, 1.43, 7.87], [-1.53, 4.09, 7.87], [-0.04, 2.93, 8.68], [2.54, 5.59, 8.68], [1.71, 7.51, 9.11], [-4.2, 4.85, 9.11], [3.26, 5.75, 10.47], [-0.77, 3.09, 10.47], [0.0, 4.99, 10.84], [2.49, 7.65, 10.84], [-3.47, 3.79, 11.6], [0.98, 6.45, 11.6], [-2.49, 5.26, 12.36], [0.0, 2.6, 12.36], [-0.76, 4.5, 12.7], [3.25, 7.16, 12.7], [0.76, 8.08, 14.12], [1.74, 5.42, 14.12], [2.49, 7.32, 14.46], [0.0, 4.66, 14.46], [4.01, 6.13, 15.23], [-1.51, 3.47, 15.23], [0.0, 2.28, 15.99], [-2.49, 4.94, 15.99], [1.74, 6.84, 16.33], [0.76, 9.5, 16.33], [-1.74, 5.1, 17.76], [-0.76, 2.44, 17.76], [0.0, 4.33, 18.09], [2.49, 6.99, 18.09], [1.51, 8.46, 18.83], [0.98, 5.8, 18.83], [-2.5, 4.6, 19.61], [0.0, 1.95, 19.6], [-0.77, 3.84, 19.98], [3.26, 6.51, 19.98], [0.8, 7.41, 21.29], [-3.23, 4.73, 21.36], [2.55, 6.68, 21.75], [-0.05, 4.0, 21.76], [4.01, 5.48, 22.58], [-1.52, 2.83, 22.61], [0.15, 1.67, 23.15], [-2.63, 4.31, 23.33], [1.72, 6.08, 23.52], [0.73, 8.71, 23.56], [0.72, 1.67, 46.55], [3.23, 4.31, 46.84], [3.25, 4.29, 44.27], [3.2, 6.83, 44.24], [-1.69, 7.08, 44.28], [0.73, 4.23, 44.24], [0.8, 9.68, 44.29], [3.27, 4.28, 41.73], [0.76, 6.95, 41.62], [0.77, 1.63, 41.59], [-1.73, 4.29, 41.51], [-1.73, 4.29, 38.96], [-1.76, 6.85, 38.96], [3.29, 7.05, 38.96], [0.74, 9.58, 38.96], [0.79, 4.32, 38.96], [-1.73, 4.29, 36.41], [0.76, 1.63, 36.33], [0.76, 6.95, 36.34], [3.26, 4.29, 36.26], [3.26, 4.29, 33.71], [3.23, 6.85, 33.71], [-1.7, 7.05, 33.71], [0.74, 4.26, 33.71], [0.79, 9.64, 33.71], [3.26, 4.29, 31.15], [0.75, 6.94, 31.09], [0.77, 1.64, 31.08], [-1.76, 4.31, 30.97], [-1.74, 4.27, 28.41], [-1.81, 6.79, 28.37], [3.34, 7.05, 28.51], [0.73, 9.54, 28.41], [0.78, 4.29, 28.47], [-1.64, 4.12, 25.72], [0.89, 6.89, 26.25]], "largest_force_eV_per_A": 0.062}, "notes_on_the_results": {"warnings": ["Cs₂PbCl₆'s bare levels, and so the dipole, are those of its partly filled plane, and may be far from a real surface's. So may the line-up, where the crystals hardly bond."]}, "run_times": ["structure search with the learned potential PET-MAD and D3 (136 atoms): 381 s on 16 vCPUs (Intel Xeon).", "r²SCAN+rVV10 potentials and edges of a bulk crystal in our DFT code, 2 runs (9 to 10 atoms): 5 to 6 s each on 16 vCPUs (AMD EPYC).", "HSE06 band edges of a bulk crystal in our DFT code, 2 runs (9 to 10 atoms): 7 to 17 s each on 16 vCPUs (AMD EPYC, Intel Xeon).", "r²SCAN+rVV10 relaxation of a slab in our DFT code, 3 runs (36 to 136 atoms): 54 to 306 s each on 16 vCPUs (Intel Xeon).", "r²SCAN+rVV10 single point of a slab in our DFT code, 3 runs (36 to 136 atoms): 45 to 202 s each on 16 vCPUs (Intel Xeon)."]}